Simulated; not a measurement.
{"property": "how strain changes a point defect's energies", "host": "wurtzite AlN", "formula": "AlN", "defect": "Ge on a site of Al paired with Si on a site of Al", "symbol": "Ge_Al–Si_Al", "method": "Plane-wave PAW DFT, in a supercell of 160 sites with one k-point away from Γ, Gaussian smearing of 0.01 eV and no symmetry, at 0 K and without vibrations, dispersion or spin–orbit coupling. Each charge starts from its own lowest site, structure and spin, which a search of many sites, rebonded shapes and random moves had found in r²SCAN and HSE06, without strain and with an older build. HSE06 relaxed the atoms to 0.005 eV/Å without strain, and to 0.01 at each strain of the series. DD-r²SCAN and r²SCAN each moved the atoms again, without strain. Each method has its own lattice and elastic constants, and its cutoff's middle is 510 eV in HSE06, 570 eV in DD-r²SCAN and 570 eV in r²SCAN. DD-r²SCAN is a dielectric-dependent global hybrid on r²SCAN, whose 23.6% of exact exchange is the inverse of r²SCAN's optical permittivity. G₀W₀ gives only the slope of the host's gap, on r²SCAN's orbitals and lattice and among 6×6×2 k-points, and warned that its gap or screening isn't converged. Each relaxed cell was searched for lower electronic states. A strained one starts from the unstrained structure and magnetic order, so another form may come lower under strain. Dipoles come from the stress less the perfect supercell's, averaged over the defect's own symmetry. Charged formation energies have Kumagai and Oba's correction, with r²SCAN's static permittivity and its slope in the strain. Their dipoles take the band edge's own slope, in place of the program's estimated offset.", "known_error": "Against measurements, and as a share of their mean size, HSE06 missed the volumes of 12 dopants in Si, Ge, GaAs and diamond by 20% on average, the pressure shifts of 16 levels in Si, Ge, GaAs and InP by 19%, and the traceless dipoles of 6 defects in Si and diamond by 26%, with every clear sign right. Most of those levels' shifts are largely the band's own. No other host was checked, and so no oxide or nitride.", "definitions": "Strain and stress are positive in tension. The conventional cell's a lies along x and its b in the plane of x and y, and tensors are listed as xx, yy, zz, yz, xz and xy. The elastic dipole is minus the formation energy's slope in the strain, with the atoms' chemical potentials fixed. The relaxation volume is that energy's slope in the pressure, where 1 Å³ is 6.24 meV/GPa. It's the crystal's change of volume at a fixed number of sites. An atom's listed neighbours are only its nearest, and may leave out bonds that are over about a tenth longer. A charged defect's values depend on where its electrons go, and have the Fermi level tied to the valence band's top unless they name the conduction band. Where a strain splits either edge, dipoles and slopes take its mean, while the series takes the highest valence state and the lowest conduction one. Under biaxial strain the crystal is a film on the named plane with a free face, and under uniaxial stress a bar along the named direction with free sides, both by linear elasticity. Slopes are for the printed orientation under each equivalent plane or direction. The series takes at each sign the one that lowers the energy most, as if the defect could turn. Each charge is oriented and turned by itself, so the difference of two charges' printed slopes needn't be a level's. The values hold only for the printed form and its copies under the host's symmetry. Any form on an unlike site or along an unlike bond (basal instead of along c, or the reverse) wasn't strained, though it can lie close in energy and have slopes of the other sign.", "notes": ["At the charge +2: In the search this pair lay above its separated parts at every Fermi level, so it isn't bound, and would last only while they can't move."], "host_crystal": {"space_group": "P6_3mc", "a_b_c_Å": {"HSE06": [3.105, 3.105, 4.968], "DD-r²SCAN": [3.094, 3.094, 4.951], "r²SCAN": [3.107, 3.107, 4.979]}, "volume_per_atom_Å3": {"HSE06": 10.37, "DD-r²SCAN": 10.26, "r²SCAN": 10.41}, "bulk_modulus_GPa": {"HSE06": 212, "DD-r²SCAN": 220, "r²SCAN": 210}, "elastic_constants_in_HSE06_GPa": {"C11": 406, "C12": 140, "C13": 110, "C33": 381, "C44": 123, "C66": 133}, "band_gap_eV": {"HSE06": 5.62, "DD-r²SCAN": 6.79, "r²SCAN": 4.91}, "gap_under_pressure_meV_per_GPa": {"HSE06": 43.7, "DD-r²SCAN": 43.8, "r²SCAN": 42.1, "G₀W₀": 47.5}, "dipole_to_add_per_unit_charge_for_the_conduction_band_in_HSE06_eV": [12.2, 12.2, 4.4, 0.0, 0.0, 0.0]}, "states": [{"charge": 2, "net_spin_μB": 0, "structure_in_HSE06": {"point_group_within_0.1_Å": "m", "in_words": "One Ge has 4 N at 1.86 to 1.91 Å, and lies on a site of Al, which in the perfect crystal has 4 neighbours at a mean 1.89 Å. One Si has 4 N at 1.76 to 1.82 Å, and lies on a site of Al, which in the perfect crystal has 4 neighbours at a mean 1.89 Å.", "nearest_atoms_Å": ["Si 0.00 -0.90 -1.25", "Ge 0.00 0.90 1.25", "N 1.45 -1.74 -1.78", "N -1.45 -1.74 -1.78", "N 0.00 0.78 -1.79", "N 0.00 -0.88 0.56", "N 1.53 1.77 0.66", "N -1.53 1.77 0.66", "N 0.00 0.88 3.12"]}, "Bader_charges_and_volumes_in_HSE06": "Ge +2.12 e and 8.3 Å³; Si +3.13 e and 3.4 Å³; the perfect host's Al +2.48 e and 3.7 Å³; the perfect host's N -2.48 e and 17.0 Å³", "elastic_dipole_eV": {"HSE06": [-10.4, -10.3, 9.3, -0.2, 0.0, 0.0], "DD-r²SCAN": [-11.0, -10.8, 9.3, -0.2, 0.0, 0.0], "r²SCAN": [-10.0, -9.8, 10.0, -0.2, 0.0, 0.0]}, "relaxation_volume_Å3": {"HSE06": -2.2, "DD-r²SCAN": -2.4, "r²SCAN": -1.8}, "relaxation_volume_with_the_Fermi_level_at_the_conduction_band_Å3": {"HSE06": 11.7, "DD-r²SCAN": 11.7, "r²SCAN": 11.7}, "slopes_of_the_formation_energy": {"meV_per_%_of_biaxial_strain": {"(0 0 1)": {"HSE06": 261, "DD-r²SCAN": 271, "r²SCAN": 253}}, "meV_per_%_of_strain_under_uniaxial_stress": {"[1 0 0]": {"HSE06": 94, "DD-r²SCAN": 97, "r²SCAN": 91}, "[1 1 0], [0 1 0]": {"HSE06": 92, "DD-r²SCAN": 96, "r²SCAN": 90}}}}, {"charge": 0, "net_spin_μB": 0, "structure_in_HSE06": {"point_group_within_0.1_Å": "m", "in_words": "One Ge has 3 N at 1.98 to 2.00 Å, and lies on a site of Al, which in the perfect crystal has 4 neighbours at a mean 1.89 Å. One Si has 4 N at 1.70 to 1.79 Å, and lies 0.21 Å from a site of Al, which in the perfect crystal has 4 neighbours at a mean 1.89 Å. One N lies between the sites, with 1 Si at 1.70 Å, 2 Al at 1.86 to 1.87 Å and 1 Al at 2.02 Å. A site of N, which in the perfect crystal has 4 neighbours at a mean 1.89 Å, is empty, with 1 Ge at 1.84 Å, 2 Al at 1.91 to 1.92 Å and 1 Si at 2.00 Å from its middle.", "nearest_atoms_Å": ["Si 0.00 1.37 0.83", "Ge 0.01 -0.56 -1.79", "N -0.01 -0.33 0.92", "N 0.00 1.52 2.59", "N 1.44 2.15 0.11", "N -1.44 2.15 0.11", "Al 1.55 -1.35 0.73", "Al -1.56 -1.35 0.74", "N 1.62 -1.41 -2.58", "N -1.61 -1.40 -2.57", "N 0.00 1.31 -2.52", "Al 0.00 -0.46 2.94"]}, "Bader_charges_and_volumes_in_HSE06": "Ge +1.07 e and 14.2 Å³; Si +3.13 e and 3.4 Å³; N -2.46 e and 14.7 Å³", "elastic_dipole_eV": {"HSE06": [0.6, 2.4, 14.7, 3.9, 0.0, 0.0], "DD-r²SCAN": [0.3, 2.2, 15.4, 4.1, 0.0, 0.0], "r²SCAN": [1.0, 2.7, 15.0, 3.8, 0.0, 0.0]}, "relaxation_volume_Å3": {"HSE06": 4.9, "DD-r²SCAN": 4.8, "r²SCAN": 5.2}, "slopes_of_the_formation_energy": {"meV_per_%_of_biaxial_strain": {"(0 0 1)": {"HSE06": 55, "DD-r²SCAN": 61, "r²SCAN": 45}}, "meV_per_%_of_strain_under_uniaxial_stress": {"[1 0 0]": {"HSE06": 31, "DD-r²SCAN": 34, "r²SCAN": 27}, "[1 1 0], [0 1 0]": {"HSE06": 14, "DD-r²SCAN": 16, "r²SCAN": 11}}}}, {"charge": -2, "net_spin_μB": 0, "structure_in_HSE06": {"point_group_within_0.1_Å": "m", "in_words": "One Ge has 2 N at 2.08 Å, and lies 0.46 Å from a site of Al, which in the perfect crystal has 4 neighbours at a mean 1.89 Å. One Si has 4 N at 1.65 to 1.81 Å, and lies on a site of Al, which in the perfect crystal has 4 neighbours at a mean 1.89 Å. One N lies between the sites, with 4 Al at 1.81 to 1.96 Å. A site of N, which in the perfect crystal has 4 neighbours at a mean 1.89 Å, is empty, with 1 Ge at 1.64 Å and 3 Al at 1.87 to 1.97 Å from its middle. The host's other largest moves are N by 0.59 Å.", "nearest_atoms_Å": ["Si 1.30 -0.76 -3.16", "Ge -0.62 0.37 -0.31", "N -0.36 0.20 2.19", "N 1.63 -0.95 -1.55", "N 1.22 -2.44 -3.76", "N 2.72 0.15 -3.76", "N -0.19 0.11 -3.70", "Al 1.20 -0.70 1.92", "Al -0.38 2.01 2.01", "Al -1.94 -0.69 2.01", "Al -0.33 0.18 4.15", "N -1.98 -0.82 -1.35", "N -0.29 2.15 -1.36"]}, "Bader_charges_and_volumes_in_HSE06": "Ge -0.05 e and 19.3 Å³; Si +3.13 e and 3.4 Å³; N -2.47 e and 14.9 Å³", "elastic_dipole_eV": {"HSE06": [18.3, 16.5, 11.9, 2.7, -4.8, -1.5], "DD-r²SCAN": [19.0, 16.9, 12.7, 3.0, -5.1, -1.8], "r²SCAN": [18.3, 16.6, 11.7, 2.8, -4.9, -1.6]}, "relaxation_volume_Å3": {"HSE06": 11.6, "DD-r²SCAN": 11.6, "r²SCAN": 11.7}, "relaxation_volume_with_the_Fermi_level_at_the_conduction_band_Å3": {"HSE06": -2.4, "DD-r²SCAN": -2.4, "r²SCAN": -1.8}, "slopes_of_the_formation_energy": {"meV_per_%_of_biaxial_strain": {"(0 0 1)": {"HSE06": -279, "DD-r²SCAN": -286, "r²SCAN": -285}}, "meV_per_%_of_strain_under_uniaxial_stress": {"[1 0 0], [0 1 0]": {"HSE06": -110, "DD-r²SCAN": -116, "r²SCAN": -113}, "[1 1 0]": {"HSE06": -76, "DD-r²SCAN": -75, "r²SCAN": -79}}}}], "levels": [{"transition": "(+2/0)", "notes": ["These charges' lowest forms are different centres, on unlike sites, along unlike axes or with their parts exchanged. So this level and its shifts hold only if the defect can move from one to the other."], "above_the_valence_band_eV": {"HSE06": 4.1, "DD-r²SCAN": 4.7, "r²SCAN": 3.48}, "growth_of_its_distance_from_the_valence_band_meV_per_GPa": {"HSE06": 22, "DD-r²SCAN": 22, "r²SCAN": 22}, "growth_of_its_distance_from_the_conduction_band_meV_per_GPa": {"HSE06": 21, "DD-r²SCAN": 21, "r²SCAN": 20}}, {"transition": "(0/-2)", "notes": ["These charges' lowest forms are different centres, on unlike sites, along unlike axes or with their parts exchanged. So this level and its shifts hold only if the defect can move from one to the other."], "above_the_valence_band_eV": {"HSE06": 5.35, "DD-r²SCAN": 5.96, "r²SCAN": 4.78}, "growth_of_its_distance_from_the_valence_band_meV_per_GPa": {"HSE06": 21, "DD-r²SCAN": 21, "r²SCAN": 20}, "growth_of_its_distance_from_the_conduction_band_meV_per_GPa": {"HSE06": 23, "DD-r²SCAN": 23, "r²SCAN": 22}}], "agreement_of_the_methods": "Each of the defect's volumes and slopes has 3 methods. Of the 18 that aren't close to zero, they agree on every sign, and their range is a median 6% of the largest size. They agree on the order of the charges' volumes.", "series_in_HSE06": {"hydrostatic_pressure": {"volume_change_%": [-1.5, 0.0, 1.5], "pressure_GPa": [3.27, 0.0, -3.08], "band_gap_eV": [5.761, 5.623, 5.485], "charge_+2": {"change_in_formation_energy_meV": [-43, 0, 44], "the_same_at_the_conduction_band_meV": [234, 0, -231], "mean_distance_from_Ge_to_its_4_nearest_N_Å": [1.863, 1.871, 1.879], "mean_distance_from_Si_to_its_4_nearest_N_Å": [1.768, 1.776, 1.783]}, "charge_0": {"change_in_formation_energy_meV": [97, 0, -97], "mean_distance_from_Ge_to_its_3_nearest_N_Å": [1.978, 1.99, 2.002], "mean_distance_from_Si_to_its_4_nearest_N_Å": [1.755, 1.763, 1.77]}, "charge_-2": {"change_in_formation_energy_meV": [226, 0, -229], "mean_distance_from_Ge_to_its_2_nearest_N_Å": [2.071, 2.085, 2.098], "mean_distance_from_Si_to_its_4_nearest_N_Å": [1.753, 1.76, 1.767]}, "(+2/0)_between_different_centres_above_the_valence_band_eV": [4.168, 4.099, 4.028], "(0/-2)_between_different_centres_above_the_valence_band_eV": [5.414, 5.349, 5.284]}, "biaxial_strain_on_(0 0 1)": {"strain_%": [-2.0, -1.0, 0.0, 1.0, 2.0], "stress_GPa": [-10.51, -5.05, 0.0, 4.65, 8.92], "volume_change_per_unit_strain": 1.42, "band_gap_eV": [6.014, 5.84, 5.623, 5.405, 5.189], "rise_of_the_valence_top_beyond_its_mean_slope_meV": [28, -2, 0, -4, -15], "charge_+2": {"change_in_formation_energy_meV": [-466, -265, 0, 252, 488], "the_same_at_the_conduction_band_meV": [317, 170, 0, -184, -379], "mean_distance_from_Ge_to_its_4_nearest_N_Å": [1.857, 1.864, 1.871, 1.879, 1.886], "mean_distance_from_Si_to_its_4_nearest_N_Å": [1.762, 1.769, 1.776, 1.782, 1.789]}, "charge_0": {"change_in_formation_energy_meV": [-130, -60, 0, 49, 85], "mean_distance_from_Ge_to_its_3_nearest_N_Å": [1.958, 1.973, 1.99, 2.008, 2.028], "mean_distance_from_Si_to_its_4_nearest_N_Å": [1.748, 1.755, 1.763, 1.77, 1.777]}, "charge_-2": {"change_in_formation_energy_meV": [423, 263, 0, -286, -594], "mean_distance_from_Ge_to_its_2_nearest_N_Å": [2.045, 2.065, 2.085, 2.108, 2.136], "mean_distance_from_Si_to_its_4_nearest_N_Å": [1.742, 1.751, 1.76, 1.769, 1.779]}, "(+2/0)_between_different_centres_above_the_valence_band_eV": [4.267, 4.201, 4.099, 3.997, 3.897], "(0/-2)_between_different_centres_above_the_valence_band_eV": [5.626, 5.511, 5.349, 5.182, 5.01]}, "uniaxial_stress_along_[1 0 0]_unless_another_is_named": {"strain_%": [-1.0, 0.0, 1.0], "stress_GPa": [-3.53, 0.0, 3.35], "volume_change_per_unit_strain": 0.51, "band_gap_eV": [5.698, 5.623, 5.544], "charge_+2": {"direction": ["[1 0 0]", null, "[1 1 0]"], "change_in_formation_energy_meV": [-93, 0, 91], "the_same_at_the_conduction_band_meV": [58, 0, -66], "mean_distance_from_Ge_to_its_4_nearest_N_Å": [1.869, 1.871, 1.874], "mean_distance_from_Si_to_its_4_nearest_N_Å": [1.773, 1.776, 1.778]}, "charge_0": {"direction": ["[1 0 0]", null, "[1 1 0]"], "change_in_formation_energy_meV": [-34, 0, 11], "mean_distance_from_Ge_to_its_3_nearest_N_Å": [1.983, 1.99, 1.996], "mean_distance_from_Si_to_its_4_nearest_N_Å": [1.759, 1.763, 1.765]}, "charge_-2": {"direction": ["[1 1 0]", null, "[1 0 0]"], "change_in_formation_energy_meV": [70, 0, -116], "mean_distance_from_Ge_to_its_2_nearest_N_Å": [2.07, 2.085, 2.088], "mean_distance_from_Si_to_its_4_nearest_N_Å": [1.757, 1.76, 1.763]}, "(+2/0)_between_different_centres_above_the_valence_band_eV": [4.128, 4.099, 4.059], "(0/-2)_between_different_centres_above_the_valence_band_eV": [5.401, 5.349, 5.286]}}, "run_times": ["HSE06 relaxation and search for lower states of the perfect supercell, in the DFT code (160 atoms): 27 s on one H200.", "HSE06 relaxation and search for lower states, in the DFT code, 3 runs (160 atoms): 25 to 30 s each on one H100.", "HSE06 relaxations and searches for lower states under strain of the perfect supercell, in the DFT code, 4 runs (160 atoms): 36 to 61 s each on one H200.", "HSE06 relaxations and searches for lower states under strain, in the DFT code, 3 runs (160 atoms): 139 to 230 s each on one H100.", "DD-r²SCAN relaxation and search for lower states of the perfect supercell, in the DFT code (160 atoms): 27 s on one H200.", "DD-r²SCAN relaxation and search for lower states, in the DFT code, 3 runs (160 atoms): 33 to 40 s each on one H100.", "r²SCAN relaxation and search for lower states of the perfect supercell, in the DFT code (160 atoms): 79 s on 8 vCPUs (AMD EPYC).", "r²SCAN relaxation and search for lower states, in the DFT code, 3 runs (160 atoms): 100 to 317 s each on 8 vCPUs (AMD EPYC, Intel Xeon)."]}